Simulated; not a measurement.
{"formula": "Ca2MnSe3", "space_group": "Pnma", "property": "magnetic ground state among collinear orders", "method": {"name": "r²SCAN", "program": "dft", "known_error": "On insulators without a U in our tests, it told rightly whether a magnet has a net moment or is an antiferromagnet in 124 of 135, missed measured ordered moments by 0.4 μB on average, and gave an order to 9 of 22 that really have none. Its competing phases and elements may have used any of our builds. Put on one zero, their energies agreed within 0.13 meV per atom in nine of ten, but about one magnetic run in fifty ended in another state."}, "notes": ["The moments are spins alone, and a site's is that within a sphere whose radius is about 0.4 of its atom's shortest bond.", "A label such as Se2 counts that element's sites, in the structure's order."], "caution": "Some of these results are doubtful; see the notes after them.", "values": {"magnetic_order": "antiferromagnetic", "kind_of_order_is_decided_in_this_method": true, "net_moment_μB_per_formula_unit": 0.0, "site_moments_μB": {"Mn": [4.15, -4.15], "Se2": [0.04, -0.04], "Se3": [0.03, -0.03]}, "list_of_orders": [{"order": "the ground state's order (spins opposed in all of the Mn–Mn pairs at 4.09 Å, half at 4.98 Å and none at 6.06 Å)", "energy_meV_per_magnetic_atom": -62}, {"order": "spins opposed in all of the Mn–Mn pairs at 4.09 Å, half at 4.98 Å and half at 6.06 Å", "energy_meV_per_magnetic_atom": -60}, {"order": "spins opposed in all of the Mn–Mn pairs at 4.09 Å, half at 4.98 Å and all at 6.06 Å", "energy_meV_per_magnetic_atom": -60}, {"order": "spins opposed in none of the Mn–Mn pairs at 4.09 Å, all at 4.98 Å and all at 6.06 Å", "energy_meV_per_magnetic_atom": -17.8}, {"order": "parallel spins", "energy_meV_per_magnetic_atom": 0}]}, "structure": {"cell": {"a": 8.672, "b": 4.083, "c": 16.759}, "sites": [["Ca", "4c", 0.0956, 0.25, 0.2198], ["Ca", "4c", 0.2145, 0.25, 0.9537], ["Mn", "4c", 0.1049, 0.25, 0.6263], ["Se", "4c", 0.0505, 0.25, 0.4022], ["Se", "4c", 0.1642, 0.25, 0.773], ["Se", "4c", 0.3715, 0.25, 0.5716]], "relaxed_in": "r²SCAN", "starting_structure": "a guess, made by putting other elements into another crystal's structure, and relaxing or resizing it with learned potentials"}, "ground_state": {"method": "r²SCAN", "program": "dft", "energy_above_hull_meV_per_atom": 96}, "notes_on_the_results": {"notes": ["By their coarse meshes of k-points, the list's energies can be several meV off.", "Spins are opposed in all of the Mn–Mn pairs at 4.08 Å and in half at 5.04 Å. The spins form (010) layers 2.0 Å apart, two up and two down.", "This is the lowest state found from ten collinear starts. The list's distances and energies, per Mn, are from rougher runs with fewer k-points, on the structure relaxed from parallel spins. With the two compared states relaxed and with the full k-points, this state lies 66 meV per Mn below parallel spins. The list leaves out further states, from −13.4 up.", "Without a U, the gap in r²SCAN of a compound with moments on an open d shell can be several times too narrow."]}}